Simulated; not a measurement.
{"formula": "Y6PdS4", "space_group": "Cmcm", "property": "Bader charges", "method": {"name": "r²SCAN, with Bader's analysis of the density", "program": "our DFT code", "known_error": "In our tests on over 100 crystals, our DFT code's and VASP's mean charges of an element differed by 0.01 e in the median, and by about 0.3 e at most, in perchlorates, where our DFT code's match a calculation with all the electrons."}, "notes": ["Sites are numbered by element in the order of the structure's list, and are given only where an element's atoms differ by 0.05 e or more.", "A Bader charge is not an oxidation state: in a salt it's usually smaller, and in an alloy it also counts how the atoms share the space.", "Our own script averages the atoms' charges, and gives any maximum of the density on a bond between two like atoms of a non-metal or metalloid to those atoms.", "Electrons between the atoms, as in an electride, count as an atom's unless the density has a maximum there."], "caution": "The crystal's structure or ground state is in some doubt; see the notes after the results.", "values": {"mean_charges_e": {"Y": 1.6, "Pd": -2.73, "S": -1.71}, "charges_of_unlike_sites_e": {"Y1": 1.74, "Y2": 1.48, "Y3": 1.69, "Y4": 1.49}, "mean_basin_volumes_Å3": {"Y": 17.3, "Pd": 39.8, "S": 26.9}}, "structure": {"cell": {"a": 3.861, "b": 12.893, "c": 20.197}, "sites": [["Y", "4a", 0, 0, 0], ["Y", "4c", 0, 0.1727, 0.25], ["Y", "8f", 0, 0.2733, 0.5859], ["Y", "8f", 0, 0.4454, 0.1644], ["Pd", "4c", 0, 0.8357, 0.25], ["S", "8f", 0, 0.0874, 0.1235], ["S", "8f", 0, 0.3608, 0.0391]], "relaxed_in": "r²SCAN", "starting_structure": "a guess, made by putting other elements into another crystal's structure, and relaxing or resizing it with learned potentials"}, "ground_state": {"method": "r²SCAN", "program": "our DFT code", "energy_above_hull_meV_per_atom": 0, "magnetic_order": "ferromagnetic", "kind_of_order_is_decided_in_this_method": false}, "notes_on_the_results": {"notes": ["The remaining notes are on the crystal's structure and ground state.", "The magnetic order is undecided, since a rougher run with opposed spins, which are slight within the atomic spheres, ended near or below parallel spins and wasn't followed up. DFT often gives a metal weak moments that the real one lacks, so this one's may not be real."]}, "run_times": {"this_property": ["Our DFT code, r²SCAN single point with Bader charges (22 atoms, 216 k-points, spin-polarised): 2.0 min on 16 vCPUs (AMD EPYC).", "Our DFT code, r²SCAN single point with Bader charges (22 atoms, 216 k-points, spin-polarised): 7.2 min on 32 vCPUs (AMD EPYC).", "Together these used 4.4 vCPU-hours."]}}